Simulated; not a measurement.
{"material": "F-43m CdTe(100) on Fm-3m RbCl(100)", "family": "junctions of semiconductors and insulators", "design": {"substrate": "RbCl", "film": "CdTe", "fit": 1}, "method": "One abrupt interface between two stoichiometric slabs in vacuum, at 0 K, with the film strained to the substrate. Indices are on the axes of each space group's standard setting. Each crystal was relaxed beforehand in r²SCAN+rVV10 in VASP. The learned potential PET-MAD ranked its faces and endings, and with D3 chose the arrangement, and but for magnetic metals and some other magnets set the film's thinning and inner displacements and each slab's far face, which DFT holds as they are. r²SCAN+rVV10 in our DFT code (PAW, 480 eV, dipole correction) relaxed up to 6 Å on each side of the interface, and the same atoms of each slab alone, for up to three pairs of endings. The values are those of the pair with the highest work of separation less the cost of its two cuts, which is the potential's less what the bare slabs gain in DFT. Band edges are those of the unstrained bulk crystals in HSE06, plus any spin–orbit shift from r²SCAN in VASP, lined up by the atoms' potentials in each slab's middle, and followed to the interface along any field there.", "check_against_measurements": {"summary": "The valence offsets were compared with published measurements on 103 pairs, whatever face was measured, and the conduction offsets on 40, many of them derived from measured gaps. They were 0.91 and 0.93 eV off (root mean square). Half of the valence offsets were within 0.38 eV, but 19 missed by over 1 eV, and the worst by 3.9 eV. Sorted afterwards, those with a face that is said to be made neutral by a partly filled plane, or with a warning of a field, did no better than predicting no change, and those with a gap of over 6 eV were about 1.2 eV off. The work and the dipole are unchecked. About a fifth of the library was added after this comparison: most of its magnets, ordered alloys and semimetals, every crystal of over 24 atoms, and those with Pr, Nd or a noble gas.", "properties": {"valence offset": {"bar": "missed, with a mean error in a change of 0.92 eV, against a bar of 0.35 and 1.76 for predicting no change", "least_change_taken_as_resolved": "0.95 eV"}, "conduction offset": {"bar": "missed, with a mean error in a change of 0.70 eV, against a bar of 0.35 and 1.42 for predicting no change", "least_change_taken_as_resolved": "0.95 eV"}}}, "known_limit": "Our DFT code often warns that a k-mesh, which is shifted off Γ, lacks the crystal's symmetry. For 107 bulk crystals with that warning, the HSE06 gaps were within 0.1 eV of VASP's. Its effect on the slabs is untested.", "warnings": ["Nothing tests how far the two crystals would react in time, or whether this interface could be grown. Other faces, endings or oxygen contents can give very different values."], "caution": "Some of these results are doubtful; see the notes after them.", "substrate": {"formula": "RbCl", "space_group": "Fm-3m", "lattice_lengths_A": [6.553, 6.553, 6.553], "face": "(100)", "cells_in_the_ending": 1, "outer_planes_before_relaxing": "RbCl, RbCl at 3.3 Å", "on_the_relaxed_bare_face": "each element's outermost atom lies at a depth of 0.0 Å for Cl and 0.0 Å for Rb", "hse06_gap_eV": 6.29, "r2scan_rvv10_gap_without_spin_orbit_coupling_eV": 5.52, "spin_orbit_coupling_included": true, "bare_ionisation_energy_eV": 6.95, "bare_electron_affinity_eV": 0.66}, "film": {"formula": "CdTe", "space_group": "F-43m", "lattice_lengths_A": [6.527, 6.527, 6.527], "face": "(100)", "cells_in_the_ending": 2, "outer_planes_before_relaxing": "Cd, Te₂ at 1.6 Å", "on_the_relaxed_bare_face": "each element's outermost atom lies at a depth of 0.0 Å for Cd and 0.0 Å for Te", "note": "The lattice lengths are the unstrained crystal's, and the bare levels the strained film's.", "hse06_gap_eV": 1.29, "r2scan_rvv10_gap_without_spin_orbit_coupling_eV": 1.17, "spin_orbit_coupling_included": true, "bare_ionisation_energy_eV": 5.3, "bare_electron_affinity_eV": 4.01}, "fit": "2 cells of CdTe(100) on 2 of RbCl(100), with [001] along [001], in 42.9 Å² and 52 atoms; the film is strained by +0.4% and +0.4% in the plane and −0.4% along its normal", "values": {"valence_offset_eV": 2.67, "conduction_offset_eV": -2.33, "work_of_separation_J_per_m2": 0.32, "shortest_distance_across_A": 2.74, "interface_dipole_eV": 1.02, "alignment": "straddling (type I), with the lower conduction edge in CdTe and the higher valence edge in CdTe"}, "standard_errors": {}, "definitions": {"valence_offset_eV": "The film's valence edge less the substrate's.", "conduction_offset_eV": "The film's conduction edge less the substrate's.", "work_of_separation_J_per_m2": "The energy to part the interface into two relaxed slabs, with the film still strained.", "shortest_distance_across_A": "The shortest distance between an atom of the substrate and one of the film.", "interface_dipole_eV": "How far joining raises the film's levels against the substrate's, from where a common vacuum level puts them."}, "search": ["the learned potential PET-MAD, with D3's dispersion, relaxed 32 placings of 2 pairs of endings, and has a work of separation of 0.32 J/m² for this one", "RbCl ends, before relaxing and in one cell of its face, in RbCl, RbCl at 3.3 Å", "CdTe(100) is made neutral by a partly filled outer plane, and ends, before relaxing and in 2 cells of its face, in Cd, Te₂ at 1.6 Å"], "other_endings": ["in the same DFT with CdTe ending in Te, Cd₂ at 1.6 Å, which ranks 0.43 J/m² behind: valence offset +0.95 eV, conduction offset −4.05 eV, dipole +0.25 eV and work of separation 0.14 J/m², with a bare ionisation energy of 6.25 eV for CdTe and Te–Cl nearest across (its joined cell's furthest atom, of Cd, moved 0.61 Å)"], "bonding": "shortest distance across 2.74 Å (Cd–Cl, the film's atom first); contacts within 1.17 times their covalent radii and 0.7 Å of both atoms' shortest: Cd–Cl 2.3 per nm² at 2.74 Å, Te–Rb 9.3 per nm² at 3.99–4.00 Å", "structure": {"cell_A": [[4.634, 4.634, 0.0], [-4.634, 4.634, 0.0], [0.0, 0.0, 53.76]], "symbols": "Rb Cl Rb Cl Rb Cl Rb Cl Rb Cl Rb Cl Rb Cl Rb Cl Rb Cl Rb Cl Rb Cl Rb Cl Cd Te Te Cd Cd Te Te Cd Cd Te Te Cd Cd Te Te Cd Cd Te Te Cd Cd Te Te Cd Cd Te Te Cd", "substrate_atoms": 24, "positions_from_the_learned_potential_A": [[2.31, 2.32, 7.23], [4.63, 4.64, 7.23], [-4.63, 4.64, 10.49], [2.32, 2.32, 10.48], [2.32, 2.32, 13.78], [0.0, 0.0, 13.78], [0.0, 0.0, 17.05], [2.32, 2.32, 17.05], [2.31, 2.32, 20.28], [-4.63, 4.64, 20.36], [0.0, 9.26, 23.71], [-2.31, 6.95, 23.41], [-2.32, 2.32, 7.23], [-0.0, 4.64, 7.23], [0.01, 4.64, 10.49], [-2.31, 2.32, 10.48], [2.32, 6.95, 13.78], [0.0, 4.63, 13.78], [0.0, 4.63, 17.05], [2.32, 6.95, 17.05], [2.32, 6.95, 20.34], [-0.0, 4.63, 20.36], [0.0, 4.63, 23.71], [-2.31, 2.31, 23.7], [0.01, 4.63, 46.53], [0.01, 7.26, 46.5], [0.01, 2.0, 46.51], [-2.31, 6.94, 44.84], [-2.3, 2.31, 44.84], [2.31, 4.63, 43.2], [-2.29, 4.62, 43.2], [0.01, 4.63, 41.58], [-4.62, 4.63, 41.58], [0.01, 6.94, 39.96], [0.01, 2.31, 39.96], [-2.31, 6.94, 38.34], [-2.31, 2.31, 38.34], [2.33, 4.63, 36.71], [-2.31, 4.63, 36.71], [0.01, 4.63, 35.09], [-4.62, 4.63, 35.09], [0.01, 6.94, 33.46], [0.01, 2.31, 33.46], [-2.31, 6.94, 31.84], [-2.31, 2.31, 31.84], [2.33, 4.64, 30.23], [-2.3, 4.62, 30.23], [0.02, 4.62, 28.6], [-4.62, 4.63, 28.61], [-0.3, 6.95, 26.95], [0.31, 2.31, 26.94], [2.32, 6.94, 26.43]], "relaxed_positions_A": [[2.31, 2.32, 7.23], [4.63, 4.64, 7.23], [-4.63, 4.64, 10.49], [2.32, 2.32, 10.48], [2.32, 2.32, 13.78], [0.0, 0.0, 13.78], [0.0, 0.0, 17.05], [2.32, 2.32, 17.05], [2.31, 2.32, 20.28], [-4.63, 4.64, 20.36], [0.0, 9.26, 23.71], [-2.31, 6.95, 23.41], [-2.32, 2.32, 7.23], [-0.0, 4.64, 7.23], [0.01, 4.64, 10.49], [-2.31, 2.32, 10.48], [2.32, 6.95, 13.78], [0.0, 4.63, 13.78], [0.0, 4.63, 17.05], [2.32, 6.95, 17.05], [2.32, 6.95, 20.34], [-0.0, 4.63, 20.36], [0.0, 4.63, 23.71], [-2.31, 2.31, 23.7], [0.01, 4.63, 46.53], [0.01, 7.26, 46.5], [0.01, 2.0, 46.51], [-2.31, 6.94, 44.84], [-2.3, 2.31, 44.84], [2.31, 4.63, 43.2], [-2.29, 4.62, 43.2], [0.01, 4.63, 41.58], [-4.62, 4.63, 41.58], [0.01, 6.94, 39.96], [0.01, 2.31, 39.96], [-2.31, 6.94, 38.34], [-2.31, 2.31, 38.34], [2.33, 4.63, 36.71], [-2.31, 4.63, 36.71], [0.01, 4.63, 35.09], [-4.62, 4.63, 35.09], [0.01, 6.94, 33.46], [0.01, 2.31, 33.46], [-2.31, 6.94, 31.84], [-2.31, 2.31, 31.84], [2.33, 4.64, 30.23], [-2.3, 4.62, 30.23], [0.02, 4.62, 28.6], [-4.62, 4.63, 28.61], [-0.3, 6.95, 26.95], [0.31, 2.31, 26.94], [2.32, 6.94, 26.43]], "largest_force_eV_per_A": 0.054}, "notes_on_the_results": {"warnings": ["CdTe's bare levels, and so the dipole, are those of its partly filled plane, and may be far from a real surface's. So may the line-up, where the crystals hardly bond.", "Alone, the slab of CdTe has rearranged, moving an atom of Cd by 1.5 Å, much as in the joined cell. Its bare levels are that slab's, and the work is measured against it."]}, "run_times": ["structure search with the learned potential PET-MAD and D3 (52 atoms): 113 s on 16 vCPUs (AMD EPYC).", "r²SCAN+rVV10 potentials and edges of a bulk crystal in our DFT code, 2 runs (2 atoms): 4 s each on 16 vCPUs (AMD EPYC).", "HSE06 band edges of a bulk crystal in our DFT code, 2 runs (2 atoms): 5 to 9 s each on 16 vCPUs (AMD EPYC).", "r²SCAN+rVV10 relaxation of a slab in our DFT code, 5 runs (24 to 52 atoms): 33 to 433 s each on 16 vCPUs (AMD EPYC, Intel Xeon).", "r²SCAN+rVV10 single point of a slab in our DFT code, 5 runs (24 to 52 atoms): 22 to 224 s each on 16 vCPUs (AMD EPYC, Intel Xeon)."]}